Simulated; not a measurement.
{"formula": "Ce5CmN6", "space_group": "C2/m", "property": "plasma frequency and Fermi velocity", "method": {"name": "r²SCAN", "program": "The DFT code and BoltzTraP2 26.3.1", "known_error": "In our tests on 28 metals, its plasma frequencies missed the measured ones by 13% in the median and were mostly too high, most of all in the magnets Fe and FeSn, at 1.7 and 2.6 times the measured."}, "notes": ["BoltzTraP2 interpolated the bands from 904 irreducible k-points. The sums over the Fermi surface are at 300 K, without spin–orbit coupling. The plasma frequency is Drude's, unscreened. All electrons are taken to have one mean free path λ, which isn't calculated. Correlations that make electrons heavier are left out.", "In reality an actinide's 5f bands are much changed by spin–orbit coupling and by correlation, which are left out, so these figures are only a rough guide wherever those bands reach the Fermi level.", "These are the figures of the magnetic order that is given, and can change much with that order.", "Where Ce's 4f states lie at the Fermi level, their correlation can make the real velocity and plasma frequency far lower.", "The remaining notes are on the crystal's structure and ground state.", "Nearly all the compounds of Cm from which the hull is built are copies of like elements' compounds, so a missing competing phase is likelier than usual.", "r²SCAN leaves the 4f electron of trivalent Ce at the Fermi level, which can make an insulator a metal. A partly filled 4f shell has several states in r²SCAN, and a calculation can end in one that is up to 0.1 eV per atom above the lowest.", "r²SCAN can give a metal moments that are too large, or that the real one lacks, and can choose the wrong order."], "caution": "The crystal's structure or ground state is in some doubt; see the notes after the results.", "values": {"plasma_frequency_eV": 2.9, "rms_fermi_velocity_1e5_m_per_s": 2.39, "resistivity_times_mean_free_path_1e-16_ohm_m2": 19.7, "lowest_plasma_frequency_eV": 2.82, "highest_plasma_frequency_eV": 2.95, "resistivity_times_mean_free_path_along_best_axis_1e-16_ohm_m2": 19.5, "resistivity_times_mean_free_path_along_worst_axis_1e-16_ohm_m2": 20.0, "spin_polarisation_of_current_percent": 55}, "structure": {"cell": {"a": 6.212, "b": 10.754, "c": 6.211, "beta": 109.48}, "sites": [["Ce", "2a", 0, 0, 0], ["Ce", "4g", 0, 0.3335, 0], ["Ce", "4h", 0, 0.1667, 0.5], ["Cm", "2d", 0, 0.5, 0.5], ["N", "4i", 0.2498, 0, 0.7513], ["N", "8j", 0.2507, 0.3328, 0.7507]], "relaxed_in": "r²SCAN", "starting_structure": "a guess, made by putting other elements into another crystal's structure, with its cell estimated from like compounds, by learned potentials and a fit to DFT's volumes"}, "ground_state": {"method": "r²SCAN", "program": "dft", "energy_above_hull_meV_per_atom": 4, "magnetic_order": "ferrimagnetic", "kind_of_order_is_decided_in_this_method": false}, "notes_on_the_results": {"notes": ["The plasma frequency is 2.95 eV along b, 2.93 at 13° from [10−1] and 2.82 at 13° from [101], with a root mean square of 2.90.", "The resistivity times λ is 19.5 × 10⁻¹⁶ Ω m² along b, 19.6 at 7° from a and 20.0 at 7° from the normal to the ab plane, with a harmonic mean of 19.7.", "The mean plasma frequency is 2.55 eV for the majority spin and 1.38 eV for the minority spin, which add in squares. In these sums the two spins have 0.13 and 0.78 states per eV and atom, with root-mean-square velocities of 5.50 and 1.23 × 10⁵ m/s. With one relaxation time, the current's spin polarisation is 55%, in favour of the majority spin.", "The remaining notes are on the crystal's structure and ground state.", "The magnetic order is undecided, since the lowest states are too close to rank with confidence."]}, "run_times": {"this_property": ["r²SCAN single point with band energies, 6 runs (12 atoms, 8×8×8 k-mesh, spin-polarised): from 2.3 min (bands at 320 k-points) to 4.9 min (bands at 452 k-points) on 16 vCPUs (Intel Xeon), summing to 21 min.", "BoltzTraP2, band interpolation and Boltzmann transport, 3 runs (12 atoms, 12 bands): from 5 s (129 irreducible k-points) to 7 s (904 irreducible k-points) on 4 vCPUs (AMD EPYC), summing to 18 s.", "Together these used 5.5 vCPU-hours."]}}